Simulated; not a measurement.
{"title": "Diffusion of S through Rh, as an interstitial", "series": ["Light impurities in Rh, between the sites", "S in elemental metals, between the sites"], "method": "Plane-wave PAW DFT in VASP 6.6.1, in a neutral periodic cell of the ideal crystal, of fixed size, with no spin–orbit coupling. The supercells have no spin, though PBEsol tested the guest's main structures for a moment. The learned potentials PET-OMat-S 1.0 and PET-MAD-S 1.6 proposed structures and shaped the optimiser's steps, and give none of the values. r²SCAN relaxed them with quicker settings: a coarse 2×2×2 k-mesh, a smearing of 0.2 eV, a cutoff of 400 eV, and softer PAW datasets, some with fewer semicore shells. Those also gave the guest's force constants, by central differences with the host held still. Its final energies are single points at 500 eV, with the recommended or harder datasets, on a 5×5×5 mesh in the coarse mesh's density (Harris's energy), extrapolated from a smearing of 0.1 eV to none. For those each structure was given any symmetry that it had within 0.1 Å, and stretched to those datasets' lattice, which was relaxed at 800 eV. r²SCAN+rVV10, PBEsol and RPBE gave single points at those structures on the coarse mesh, stretched to each one's own lattice (for r²SCAN+rVV10 only to first order, by the pressure), and take r²SCAN's correction for the mesh and its force constants. Each relaxed its own gases and elements.", "search": "Between them the potentials found 6 forms and tried 51 paths. r²SCAN's runs on those that could matter numbered 3 for single points, 1 for relaxations and 1 for searches for saddles. Each new saddle that converged was followed down to its ends. Twenty random cases were searched again, harder and from another seed but with the same potentials. They gave no path that was over 0.02 eV (1%) lower. The guest may push out a host atom that stays near, but the crystal has no other defect. In a real film, grain boundaries are often much faster than the lattice.", "definitions": "A migration barrier is the highest saddle of the lowest path found on which the guest can travel without end in those directions, over its lowest form. Directions are on the conventional cell's three axes. The diffusivity is a lone interstitial's, from harmonic transition-state theory for each hop found, summed over the crystal's network of them. It counts only the guest's own vibrations, and leaves out the host's, tunnelling, recrossing, expansion, melting and changes of phase. The theory fails where a barrier is under a few kT, and an error of 0.1 eV is 0.75 decades at 400 °C. The activation energy and D₀ are those of the tangent to ln D against 1/kT. The permeability is the interstitials' steady flux times a film's thickness, with 1 bar of each named gas on one side and no guest on the other. It assumes a dilute solution, surfaces in equilibrium with the gases, and that no compound of the guest forms, so under a reactive gas it's only a coefficient, to be scaled down to the guest's real activity. A relaxation volume is the defect's swelling of the crystal at a fixed shape: the rise in the cell's pressure times its volume, over the bulk modulus for an even scaling of the perfect crystal. A free crystal's can differ much where the crystal is anisotropic or its atoms shift under pressure, and a small one even in sign. The strain energy is roughly what the even swelling would release, and hasn't been taken off.", "known_errors": "We found no sound measurement for this sort of guest and host, so these values are unchecked. In tests, a still finer mesh moved barriers by up to 0.04 eV (3%) in eight cases, harder datasets at 600 eV by up to 0.01 eV (1%) in six, and a self-consistent density by as much in five. The fine mesh's own correction can be 0.2 eV (about 10%), so the path that the coarse one chose may not be quite the lowest. The cell's size wasn't tested. Relaxation volumes come from the coarse mesh, and were up to 12% off for five interstitials, and probably about 20% for copper's vacancy, though one doubtful test gave 50%. A hop that seemed to lie well under the highest had only one single point, which can miss its top.", "doubts": ["Some of these results are doubtful; see the notes after them."], "host": {"name": "Rh", "structure": "face-centred cubic", "space_group": "Fm-3m (225)", "r²SCAN lattice constants, Å": [3.806, 3.806, 3.806], "r²SCAN bulk modulus, under a uniform stretch with no relaxation, GPa": 282, "supercell": "108 sites, about 11 Å or more from their images"}, "traps": "In r²SCAN, a vacancy binds this guest by 2.72 eV. With vacancies in equilibrium, r²SCAN has only about 10^-9 of the guests as interstitials at 400 °C. So a measured diffusivity would be that much lower, unless the guest moves faster with vacancies, which wasn't calculated. Such traps lower the effective diffusivity, but not the steady permeation by interstitials.", "values": {"migration barrier in all three dimensions, eV": {"static": {"r²SCAN": 1.84, "r²SCAN+rVV10": 1.88, "PBEsol": 1.99, "RPBE": 1.78}, "with zero-point energies": {"r²SCAN": 1.82, "r²SCAN+rVV10": 1.86, "PBEsol": 1.97, "RPBE": 1.76}}, "agreement": "r²SCAN, r²SCAN+rVV10, PBEsol and RPBE put the lowest static barrier from 1.78 to 1.99 eV, a spread of 11% of r²SCAN's value.", "diffusivity": {"log₁₀ D, with D in m²/s": {"100 °C": {"r²SCAN": -31.0, "r²SCAN+rVV10": -31.6, "PBEsol": -33.0, "RPBE": -30.2}, "400 °C": {"r²SCAN": -19.9, "r²SCAN+rVV10": -20.2, "PBEsol": -21.1, "RPBE": -19.5}, "800 °C": {"r²SCAN": -14.8, "r²SCAN+rVV10": -15.0, "PBEsol": -15.5, "RPBE": -14.5}}, "activation energy at 400 °C, eV": {"r²SCAN": 1.84, "r²SCAN+rVV10": 1.88, "PBEsol": 1.99, "RPBE": 1.78}, "log₁₀ D₀ at 400 °C, with D₀ in m²/s": {"r²SCAN": -6.2, "r²SCAN+rVV10": -6.2, "PBEsol": -6.2, "RPBE": -6.2}}, "log₁₀ of the permeability, in atoms m⁻¹ s⁻¹": {"under S₂": {"100 °C": {"r²SCAN": -25.4, "r²SCAN+rVV10": -25.3, "PBEsol": -26.2, "RPBE": -24.7}, "400 °C": {"r²SCAN": -6.4, "r²SCAN+rVV10": -6.3, "PBEsol": -6.8, "RPBE": -6.0}, "800 °C": {"r²SCAN": 2.5, "r²SCAN+rVV10": 2.5, "PBEsol": 2.2, "RPBE": 2.8}}, "under H₂S and H₂": {"100 °C": {"r²SCAN": -33.3, "r²SCAN+rVV10": -33.2, "PBEsol": -36.2, "RPBE": -32.0}, "400 °C": {"r²SCAN": -9.7, "r²SCAN+rVV10": -9.6, "PBEsol": -11.3, "RPBE": -9.0}, "800 °C": {"r²SCAN": 1.4, "r²SCAN+rVV10": 1.4, "PBEsol": 0.4, "RPBE": 1.8}}}}, "the lowest form, in r²SCAN": {"form": "The guest lies 1.9 Å from the nearest site, which is one of Rh.", "guest's nearest atoms' distances, Å": {"Rh": [2.14, 2.14, 2.14, 2.14, 2.14, 2.14]}, "guest's Bader charge, e": -0.21, "guest's Bader volume, Å³": 10.0, "quanta of the guest's vibrations, meV": [57, 57, 57], "relaxation volume, Å³": 19.1, "strain energy of the fixed cell, eV": 0.21, "atoms around the guest (x y z from it, Å)": "Rh 0.00 0.00 -2.14; Rh 0.00 0.00 2.14; Rh -2.14 0.00 0.00; Rh 2.14 0.00 0.00; Rh 0.00 -2.14 0.00; Rh 0.00 2.14 0.00; Rh -1.93 -1.93 -1.93; Rh -1.93 1.93 -1.93; Rh 1.93 -1.93 -1.93; Rh 1.93 1.93 -1.93; Rh -1.93 -1.93 1.93; Rh -1.93 1.93 1.93; Rh 1.93 -1.93 1.93; Rh 1.93 1.93 1.93"}, "the highest saddle for travel in all three dimensions, in r²SCAN": {"on a hop in which": "the guest moves 1.64 Å", "form": "The guest lies 1.55 Å from the nearest site, which is one of Rh.", "guest's nearest atoms' distances, Å": {"Rh": [2.03, 2.03, 2.03, 2.28]}, "guest's Bader charge, e": -0.14, "guest's Bader volume, Å³": 10.7, "quanta of the guest's vibrations across the path, meV": [68, 68], "relaxation volume, Å³": 21.5, "strain energy of the fixed cell, eV": 0.27, "atoms around the guest (x y z from it, Å)": "Rh 1.67 0.82 0.82; Rh -0.82 -1.67 0.82; Rh -0.82 0.82 -1.67; Rh 1.32 -1.32 -1.32; Rh -0.60 0.60 2.54; Rh -2.54 0.60 0.60; Rh -0.60 2.54 0.60; Rh 1.31 -1.31 2.53; Rh -2.53 -1.31 -1.31; Rh 1.31 2.53 -1.31"}, "path": {"about": "These hops can be repeated without end, with any steps between forms that differ by under 0.35 Å, which are taken to have no barrier and aren't listed. Energies here are r²SCAN's with the quicker settings, which can be 0.1 eV or more off, over form A, which is the lowest. A form with no energy wasn't fully relaxed in DFT, and its shape may be a learned potential's.", "forms": {"A": {"energy, eV": 0.0, "form": "The guest lies 1.9 Å from the nearest site, which is one of Rh.", "guest's nearest atoms' distances, Å": {"Rh": [2.14, 2.14, 2.14, 2.14, 2.14, 2.14]}}, "B": {"energy, eV": null, "form": "The guest lies 1.64 Å from the nearest site, which is one of Rh.", "guest's nearest atoms' distances, Å": {"Rh": [2.04, 2.04, 2.04, 2.04]}}}, "hops": [{"from": "A", "to": "B", "in which": "the guest moves 1.64 Å", "top, eV": 1.79}, {"from": "B", "to": "A", "in which": "the guest moves 1.64 Å", "top, eV": 1.79}]}, "notes_on_the_results": {"doubts": ["The fixed cell holds 0.27 eV of strain with the highest saddle, and in a larger one its energy would probably be lower by half of that or more."]}, "run_times": ["a perfect crystal, relaxed in r²SCAN in VASP, 3 runs (1 atoms): 52 to 137 s each on 32 vCPUs (AMD EPYC, Intel Xeon).", "a perfect crystal, relaxed in PBEsol in VASP, 2 runs (1 atoms): 45 to 50 s each on 32 vCPUs (AMD EPYC).", "a perfect crystal, relaxed in RPBE in VASP, 2 runs (1 atoms): 49 s each on 32 vCPUs (AMD EPYC).", "a perfect crystal, relaxed in r²SCAN+rVV10 in VASP, 2 runs (1 atoms): 92 to 98 s each on 32 vCPUs (AMD EPYC).", "a reference gas, relaxed in r²SCAN in VASP, with its vibrations, 3 runs (2 to 3 atoms): 197 to 384 s each on 16 vCPUs (AMD EPYC).", "a reference gas, relaxed in PBEsol in VASP, with its vibrations, 3 runs (2 to 3 atoms): 159 to 232 s each on 16 vCPUs (AMD EPYC).", "a reference gas, relaxed in RPBE in VASP, with its vibrations, 3 runs (2 to 3 atoms): 90 to 222 s each on 16 vCPUs (AMD EPYC, Intel Xeon).", "a reference gas, relaxed in r²SCAN+rVV10 in VASP, with its vibrations, 3 runs (2 to 3 atoms): 550 to 1,131 s each on 16 vCPUs (AMD EPYC, Intel Xeon).", "single points in r²SCAN and r²SCAN+rVV10 in VASP, with Bader charges by critic2, and r²SCAN's levels on the fine mesh, 3 runs (108 to 109 atoms): 2,477 to 6,205 s each on 32 vCPUs (AMD EPYC).", "a PBEsol single point in VASP, on the coarse mesh, 3 runs (108 to 109 atoms): 1,010 to 1,116 s each on 16 vCPUs (AMD EPYC, Intel Xeon).", "a RPBE single point in VASP, on the coarse mesh, 3 runs (108 to 109 atoms): 1,465 to 1,791 s each on 16 vCPUs (AMD EPYC, Intel Xeon).", "a search for forms and paths with the learned potential PET-OMat-S 1.0, which only proposes structures (109 atoms): 402 s on 8 vCPUs (AMD EPYC).", "a search for forms and paths with the learned potential PET-MAD-S 1.6, which only proposes structures (109 atoms): 862 s on 8 vCPUs (AMD EPYC).", "the choice of the next runs, with any further paths from the learned potential PET-OMat-S 1.0, 3 runs: 2 s each on 4 vCPUs (AMD EPYC).", "a r²SCAN single point in VASP, to screen a proposed structure, 3 runs (109 atoms): 899 to 1,473 s each on 16 vCPUs (AMD EPYC, Intel Xeon).", "a r²SCAN relaxation in VASP, with the guest's force constants (109 atoms): 3,596 s on 32 vCPUs (AMD EPYC).", "a r²SCAN search for a saddle in VASP, with the guest's force constants and a descent to its ends (109 atoms): 5,443 s on 32 vCPUs (AMD EPYC).", "PBEsol single points in VASP, with and without spin, 2 runs (109 atoms): 1,819 to 1,833 s each on 16 vCPUs (Intel Xeon)."]}